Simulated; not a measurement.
{"formula": "CaSiF6", "space_group": "R-3", "property": "elastic stiffness", "method": {"name": "r²SCAN, from the stresses under strains of about 1% with the atoms relaxed, at 0 K", "program": "dft", "known_error": "In our tests of r²SCAN on semiconductors and insulators without moments, the bulk modulus was typically 6% from the measured one (167 crystals), and the shear modulus 4%, mostly too high (57)."}, "notes": ["The constants are the independent ones, in Voigt's notation, with x along a and y in the plane of a and b.", "The first three moduli are a polycrystal's, as Hill's means of Reuss's and Voigt's bounds, and they give the sound speeds and the Debye temperature. The hydrostatic bulk modulus is a single crystal's, in the limit of zero pressure. The minimum conductivity is Cahill's estimate of what vibrations alone would carry in the same solid fully disordered, at high temperature, and isn't the crystal's.", "An elastically stable crystal can still have unstable vibrations.", "The remaining notes are on the crystal's structure and ground state.", "The gap of a halide in r²SCAN is typically 25 to 35% too narrow, by our tests."], "caution": "Some of these results are doubtful; see the notes after them.", "values": {"bulk_modulus_GPa": 11.8, "shear_modulus_GPa": 19.9, "young_modulus_GPa": 38.2, "poisson_ratio": -0.04, "elastically_stable": true, "elastic_constants_GPa": {"C11": 34.6, "C12": -17.3, "C13": 12.2, "C33": 53.7, "C44": 37.9, "C14": -19.6, "C15": -12.1}, "density_g_per_cm3": 2.8, "hydrostatic_bulk_modulus_GPa": 8.3, "bulk_modulus_bounds_GPa": [8.3, 15.2], "shear_modulus_bounds_GPa": [11.7, 28.1], "universal_anisotropy_index": 7.8, "bulk_over_shear_modulus": 0.59, "young_moduli_along_x_y_z_GPa": [15.8, 15.8, 36.5], "linear_compressibilities_along_x_y_z_per_TPa": [65.7, 65.7, -11.2], "longitudinal_sound_speed_km_per_s": 3.7, "transverse_sound_speed_km_per_s": 2.66, "mean_sound_speed_km_per_s": 2.88, "debye_temperature_K": 360, "minimum_lattice_thermal_conductivity_W_per_m_K": 0.89}, "measured": ["Measured on CaSiF6 (phase not stated): density 2.66 g/cm³ (291 K).", "Measured on CaSiF6 (phase not stated): density 2.662 g/cm³ (290.7 K)."], "structure": {"cell": {"a": 5.217, "c": 13.742}, "sites": [["Ca", "3a", 0, 0, 0], ["Si", "3b", 0, 0, 0.5], ["F", "18f", 0.0322, 0.2793, 0.5712]], "relaxed_in": "r²SCAN", "starting_structure": "a guess, made by putting other elements into another crystal's structure, and relaxing or resizing it with learned potentials"}, "ground_state": {"method": "r²SCAN", "program": "dft", "energy_above_hull_meV_per_atom": 0, "magnetic_order": "none"}, "notes_on_the_results": {"notes": ["The crystal is so anisotropic that its polycrystal's moduli are only a rough guide."]}, "run_times": {"this_property": ["r²SCAN relaxation in a fixed cell for the elastic constants, 4 runs (8 atoms, 6×6×6 k-mesh, 4 steps): 10 to 12 s each on 16 vCPUs (AMD EPYC), summing to 46 s.", "r²SCAN relaxation in a fixed cell for the elastic constants (8 atoms, 6×6×6 k-mesh, 1 step): 7 s on 4 vCPUs (AMD EPYC).", "Together these used 13 vCPU-minutes."]}}